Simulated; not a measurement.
{"subject": "Segregation of Ca to the Σ5 (210)[001] symmetric tilt boundary of Mo (bcc)", "series": ["Guests at the Σ5 (210)[001] symmetric tilt boundary of Mo (bcc), in which the guest changes", "Ca at the grain boundaries of Mo (bcc), in which the boundary changes", "Ca at the Σ5 (210)[001] symmetric tilt boundary of bcc metals, in which the host changes"], "method": "Plane-wave PAW r²SCAN, at a cutoff of 450 eV, with no spin–orbit coupling, zero-point energy or entropy. The periodic cell has 146 sites and one guest for every 0.89 nm² of the boundary, 7.0 Å from its images. Its size is fixed, and its second boundary, whose atoms are held, is 13.1 Å away. The learned potential PET-MAD proposed forms at the boundary from 38 starts. r²SCAN relaxed 7 of those forms, mostly the likeliest to be lowest. The perfect crystal, in a cell of 128 sites, was searched likewise. The starts had the guest both on sites and in holes, and an atom that it replaces goes to the perfect crystal. A guest beside a vacancy wasn't tried, and a large one may lie lower there. Relaxations ran to 0.015 eV/Å, looser than the program's default, on 4 k-points with a Gaussian smearing of 0.25 eV. Each energy is a single point on 24 k-points, at a smearing of 0.15 eV, with a search for lower electronic states, extrapolated to no smearing. In those the program solves a few k-points and interpolates to the rest, which isn't its default, and the search's trials take a coarser mesh. The other cells' meshes are about as dense. The other methods are such single points on r²SCAN's lowest structures, scaled to their own volume of Mo: PBEsol (300 eV, lengths × 0.9932) and RPBE (300 eV, lengths × 1.008). Neighbours are an element's atoms up to 1.25 times as far as its nearest. A segregation energy is a form's energy less that of the guest's lowest form in the perfect crystal, so a negative one means that the boundary binds it. Whether the guest would dissolve or precipitate isn't tested.", "known_errors": "In our tests on 14 cases in metals, twice the area moved the lowest segregation energy by 0.04 eV on average (6% of the mean size, and at most 0.20 eV), and the change in the work of separation by 0.05 eV on average (5% of the mean size, and at most 0.39 eV). Harder searches on other potentials found a form over 0.05 eV lower, in the bulk or at the boundary, in none of 40 random cases, and on the faces in 1 of 40.", "lab_check": "This sort missed its lab check, of segregation energies in metals. Differences between guests' enthalpies in one metal were off by 0.43 eV, or 139% of their measured size. The median of three of our higher-energy boundaries stood for a polycrystal. Ours is the lowest site's energy at 0 K, while a measurement is made hot, and averages over many sites.", "clean_boundary": {"method": "r²SCAN", "crystal": "bcc", "sigma": 5, "disorientation_deg": 36.87, "energy_J_m2": 2.16, "excess_volume_A": 0.24, "work_of_separation_J_m2": 4.6, "roomiest_hole_radius_A": 2.07, "roomiest_hole_radius_in_the_bulk_A": 1.76, "repeat_in_coincidence_cells": 4, "found_by": "A search of 8,089 trials on interatomic potentials, ranked by the learned PET-MAD, varied the grains' slide, the boundary's number of atoms and its repeat, at the crystal's composition. r²SCAN relaxed the lowest candidates, and this is the lowest of those that ended soundly, or the simplest that ties with it. Another form lies within 3% of its energy."}, "in_the_perfect_crystal": [{"form": "in place of Mo", "r²SCAN": {"site_without_the_guest": {"neighbours": "14 Mo at a mean 2.91 Å", "Voronoi_volume_A3": 15.6}, "guest_to_neighbours_A": {"Mo": [2.81, 2.81, 2.81, 2.81, 2.81, 2.81, 2.81, 2.81, 3.17, 3.17, 3.17, 3.17, 3.17, 3.17]}, "guest_Voronoi_volume_A3": 16.8, "largest_move_of_the_host_A": 0.08, "guest_Bader_charge_e": 1.05}}], "at_the_boundary": [{"form": "in place of Mo, 1.4 Å from the plane (the roomiest site)", "such_places_per_nm2": 2.25, "r²SCAN": {"site_without_the_guest": {"neighbours": "15 Mo at a mean 3.06 Å", "Voronoi_volume_A3": 18.1}, "guest_to_neighbours_A": {"Mo": [2.9, 2.92, 2.93, 2.93, 3.06, 3.13, 3.14, 3.16, 3.18, 3.19, 3.21, 3.21, 3.23, 3.47, 3.52]}, "guest_Voronoi_volume_A3": 20.0, "largest_move_of_the_host_A": 0.22, "guest_Bader_charge_e": 1.19, "segregation_energy_eV": -1.54}}, {"form": "in place of Mo, 1.4 Å from the plane", "such_places_per_nm2": 2.25, "r²SCAN": {"site_without_the_guest": {"neighbours": "14 Mo at a mean 3.03 Å", "Voronoi_volume_A3": 17.8}, "guest_off_that_site_A": 0.31, "guest_to_neighbours_A": {"Mo": [2.91, 2.92, 2.93, 2.93, 3.07, 3.12, 3.13, 3.16, 3.18, 3.19, 3.21, 3.21, 3.22, 3.47, 3.52]}, "guest_Voronoi_volume_A3": 20.0, "largest_move_of_the_host_A": 0.56, "guest_Bader_charge_e": 1.19, "segregation_energy_eV": -1.5}}, {"form": "in place of Mo, 1.5 Å from the plane", "such_places_per_nm2": 2.25, "r²SCAN": {"site_without_the_guest": {"neighbours": "14 Mo at a mean 3.02 Å", "Voronoi_volume_A3": 17.6}, "guest_off_that_site_A": 0.38, "guest_to_neighbours_A": {"Mo": [2.78, 2.85, 2.86, 2.91, 2.94, 3.14, 3.17, 3.18, 3.2, 3.21, 3.23, 3.25, 3.39]}, "guest_Voronoi_volume_A3": 19.7, "largest_move_of_the_host_A": 0.51, "guest_Bader_charge_e": 1.17, "segregation_energy_eV": -1.47}}, {"form": "in place of Mo, 1.5 Å from the plane", "such_places_per_nm2": 2.25, "r²SCAN": {"site_without_the_guest": {"neighbours": "14 Mo at a mean 3.01 Å", "Voronoi_volume_A3": 17.5}, "guest_off_that_site_A": 0.41, "guest_to_neighbours_A": {"Mo": [2.77, 2.85, 2.86, 2.93, 2.93, 3.16, 3.18, 3.18, 3.19, 3.19, 3.23, 3.25, 3.41]}, "guest_Voronoi_volume_A3": 19.7, "largest_move_of_the_host_A": 0.38, "guest_Bader_charge_e": 1.17, "segregation_energy_eV": -1.47}}, {"form": "in place of Mo, on the plane", "such_places_per_nm2": 2.25, "r²SCAN": {"site_without_the_guest": {"neighbours": "9 Mo at a mean 2.75 Å", "Voronoi_volume_A3": 16.4}, "guest_to_neighbours_A": {"Mo": [2.66, 2.71, 2.74, 2.83, 2.88, 2.97, 3.01, 3.09, 3.18, 3.22]}, "guest_Voronoi_volume_A3": 18.8, "largest_move_of_the_host_A": 0.41, "guest_Bader_charge_e": 1.07, "segregation_energy_eV": -0.56}}, {"form": "in place of Mo, 0.3 Å from the plane", "such_places_per_nm2": 2.25, "r²SCAN": {"site_without_the_guest": {"neighbours": "9 Mo at a mean 2.73 Å", "Voronoi_volume_A3": 15.8}, "guest_off_that_site_A": 0.32, "guest_to_neighbours_A": {"Mo": [2.66, 2.72, 2.73, 2.83, 2.87, 2.97, 3.01, 3.09, 3.2, 3.2]}, "guest_Voronoi_volume_A3": 18.8, "largest_move_of_the_host_A": 0.39, "guest_Bader_charge_e": 1.07, "segregation_energy_eV": -0.53}}, {"form": "in place of Mo, 2.5 Å from the plane (the tightest site)", "such_places_per_nm2": 2.25, "r²SCAN": {"site_without_the_guest": {"neighbours": "13 Mo at a mean 2.85 Å", "Voronoi_volume_A3": 15.2}, "guest_to_neighbours_A": {"Mo": [2.68, 2.68, 2.73, 2.76, 2.83, 2.84, 2.9, 2.91, 3.06, 3.15, 3.16, 3.17, 3.23]}, "guest_Voronoi_volume_A3": 16.7, "largest_move_of_the_host_A": 0.19, "guest_Bader_charge_e": 1.02, "segregation_energy_eV": 0.17}}], "lowest_form": {"segregation_energy_eV": {"r²SCAN": -1.54, "PBEsol": -1.29, "RPBE": -1.43}, "agreement": "The methods agree on the sign. In r²SCAN, PBEsol and RPBE the boundary binds the guest. They span 0.25 eV, or 16% of the largest."}, "cohesion": {"method": "The cell is parted at the weakest cut that was found for the clean boundary (others may be as weak) by 13 Å of vacuum, with a dipole correction, and relaxed. The change in the work of separation is the guest's energy on the faces less that in its lowest form at the boundary (Rice and Wang's measure), so a positive one strengthens it and a negative one embrittles it. This is ideal brittle parting, with no plasticity, and it matters only as far as the guest gathers there. r²SCAN relaxed 4 of the potential's forms on the faces. Some places that would also draw an added Mo atom out of the perfect crystal aren't counted for an added guest.", "lab_check": "This sort passed its lab check, of the sign of a guest's effect on cohesion in metals. Most of those measurements are loose, and the size of the change is unchecked.", "with_the_guest_in_its_lowest_form_on_or_just_under_either_face": {"form": "in place of Mo, 0.8 Å beyond the outermost plane of a face", "r²SCAN": {"site_without_the_guest": {"neighbours": "7 Mo at a mean 2.77 Å"}, "guest_off_that_site_A": 1.03, "guest_to_neighbours_A": {"Mo": [3.19, 3.19, 3.3, 3.3, 3.3, 3.33, 3.34, 3.86]}, "largest_move_of_the_host_A": 0.1, "guest_Bader_charge_e": 1.28, "change_in_work_function_eV": -0.6, "segregation_energy_eV": -4.74}, "change_in_work_of_separation_eV_per_guest": {"r²SCAN": -3.2, "PBEsol": -3.31, "RPBE": -3.03}, "at_this_coverage": {"r²SCAN": {"J_m2": -0.58, "percent_of_the_clean_work": -12.6}}, "agreement": "The methods agree on the sign. In r²SCAN, PBEsol and RPBE it lowers the work of separation of the boundary. They span 0.28 eV, or 8% of the largest."}, "with_the_guest_left_where_that_cut_finds_it": {"form": "in place of Mo, in the outermost plane of a face", "r²SCAN": {"site_without_the_guest": {"neighbours": "10 Mo at a mean 2.86 Å"}, "guest_off_that_site_A": 1.28, "guest_to_neighbours_A": {"Mo": [3.08, 3.08, 3.21, 3.22, 3.39, 3.4, 3.73, 3.73]}, "largest_move_of_the_host_A": 0.17, "guest_Bader_charge_e": 1.31, "change_in_work_function_eV": -0.32, "segregation_energy_eV": -3.54}, "change_in_work_of_separation_eV_per_guest": {"r²SCAN": -2.0, "PBEsol": -2.05, "RPBE": -1.92}, "at_this_coverage": {"r²SCAN": {"J_m2": -0.36, "percent_of_the_clean_work": -7.8}}, "agreement": "The methods agree on the sign. In r²SCAN, PBEsol and RPBE it lowers the work of this parting, which isn't the easiest. They span 0.13 eV, or 6% of the largest."}}, "structure": {"about": "The lowest form at the boundary, relaxed in r²SCAN, in Å, from the guest outwards. The boundary is normal to z.", "cell": [[12.603, 0.0, 0.0], [0.0, 7.045, 0.0], [0.0, 0.0, 26.192]], "atoms": "Ca 0.00 0.00 0.00; Mo -1.73 -2.01 -1.19; Mo 1.68 2.38 0.12; Mo 1.74 -2.00 -1.24; Mo -1.63 2.43 0.14; Mo 1.23 -2.47 1.34; Mo -1.59 0.86 -2.56; Mo -1.44 -2.39 1.42; Mo 1.61 0.86 -2.58; Mo -3.16 0.13 -0.34; Mo -0.03 2.28 2.24; Mo 1.64 0.17 2.75; Mo 3.19 0.14 -0.38; Mo -1.67 0.18 2.76; Mo 0.01 -1.22 -3.25; Mo 0.01 2.98 -1.87; Mo -0.03 -1.86 3.61; Mo 3.13 2.32 2.20; Mo 3.71 -2.27 1.07; Mo -3.15 2.32 2.20; Mo -3.91 -2.22 1.13; Mo -3.14 -1.23 -3.31; Mo 3.17 -1.23 -3.33; Mo -3.17 2.99 -1.92; Mo 3.19 2.99 -1.94; Mo 0.01 1.58 -4.68; Mo -0.03 0.88 4.93; Mo 3.09 -1.93 3.55; Mo -3.16 -1.92 3.60; Mo 4.76 2.31 0.09; Mo -4.75 -1.93 -1.33; Mo -4.76 2.33 0.10; Mo 4.76 -1.92 -1.35; Mo 4.75 0.08 2.56; Mo 1.53 3.01 4.24; Mo -1.56 -3.36 -3.99; Mo -4.80 0.10 2.58; Mo -1.59 3.01 4.25; Mo -4.73 0.85 -2.60; Mo 1.58 -3.36 -4.01; Mo 4.75 0.85 -2.62; Mo -1.56 -0.54 -5.38; Mo 1.59 -0.54 -5.40; Mo 3.12 0.86 4.86; Mo -3.14 1.58 -4.68; Mo 3.16 1.57 -4.70; Mo -3.17 0.87 4.88; Mo 1.55 -1.23 5.62; Mo -1.60 -1.22 5.63; Mo -6.28 0.18 -0.37; Mo 0.01 -2.64 -6.09; Mo 6.22 -2.29 0.84; Mo 4.70 2.99 4.19; Mo -4.74 2.99 4.20; Mo 6.29 2.37 2.16; Mo -4.71 -3.36 -4.05; Mo 4.74 -3.37 -4.07; Mo -0.03 -3.35 6.35; Mo -4.71 -0.53 -5.44; Mo -6.29 -1.22 -3.34; Mo 4.73 -0.53 -5.46; Mo -6.30 2.99 -1.97; Mo -1.56 2.30 -6.76; Mo 1.58 2.29 -6.78; Mo 1.55 1.58 7.01; Mo -3.14 -2.64 -6.12; Mo -1.60 1.58 7.02; Mo 4.71 -1.22 5.56; Mo 3.16 -2.65 -6.14; Mo 6.28 -1.96 3.42; Mo -4.76 -1.22 5.58; Mo 0.01 0.16 -7.49; Mo -0.03 -0.53 7.75; Mo 3.13 -3.36 6.30; Mo -3.18 -3.36 6.33; Mo 6.27 0.85 4.82; Mo -6.29 1.57 -4.74; Mo -3.14 0.16 -7.51; Mo 3.17 0.16 -7.53; Mo 3.12 -0.53 7.69; Mo -3.18 -0.53 7.72; Mo 4.70 1.58 6.97; Mo -1.56 -1.93 -8.22; Mo -4.75 1.58 6.98; Mo 1.59 -1.93 -8.24; Mo -4.72 2.30 -6.83; Mo 4.73 2.29 -6.86; Mo 1.55 -2.64 8.43; Mo -1.60 -2.64 8.44; Mo -6.29 -2.64 -6.15; Mo 0.00 2.99 -8.86; Mo -0.03 2.30 9.14; Mo 6.28 -3.36 6.27; Mo -1.56 0.85 -9.47; Mo 1.57 0.86 -9.50; Mo -4.71 -1.92 -8.26; Mo 4.74 -1.91 -8.30; Mo -6.29 0.16 -7.56; Mo 3.12 2.30 9.08; Mo -3.12 3.00 -8.89; Mo 3.15 2.99 -8.91; Mo 6.28 -0.53 7.66; Mo -3.18 2.30 9.11; Mo 1.54 0.16 9.83; Mo 4.70 -2.63 8.39; Mo -1.60 0.16 9.85; Mo -4.75 -2.63 8.40; Mo 0.03 -1.24 -10.44; Mo -4.67 0.87 -9.59; Mo -0.03 -1.91 10.59; Mo 4.73 0.88 -9.68; Mo 4.70 0.16 9.78; Mo -4.75 0.16 9.80; Mo -3.17 -1.21 -10.48; Mo 3.19 -1.18 -10.52; Mo 3.12 -1.92 10.52; Mo -3.18 -1.91 10.55; Mo 6.27 2.30 9.05; Mo -6.28 2.99 -8.93; Mo -1.56 -3.36 -10.91; Mo 1.55 -3.40 -10.91; Mo 1.57 2.99 11.20; Mo -1.61 2.99 11.22; Mo -0.13 1.23 -11.66; Mo -0.02 0.89 11.97; Mo -2.70 1.23 -11.82; Mo 3.14 0.86 11.79; Mo 2.36 1.14 -11.95; Mo 6.29 -1.14 -10.55; Mo -3.23 0.87 11.87; Mo -4.69 -3.40 -10.92; Mo 6.28 -1.93 10.50; Mo 4.72 -3.43 -10.94; Mo 4.71 2.99 11.15; Mo -4.77 3.00 11.18; Mo 1.52 -1.18 12.81; Mo -1.58 -1.14 12.83; Mo -5.20 1.23 -12.08; Mo 4.84 1.23 -12.24; Mo 6.27 0.85 11.76; Mo -0.01 -3.43 -12.96; Mo 4.68 -1.24 12.73; Mo -4.72 -1.21 12.76; Mo 3.16 -3.40 -12.99; Mo -3.20 -3.40 -12.99; Mo 6.27 -3.36 -13.00"}, "run_times": ["relaxations with the learned potential PET-MAD, which propose the guest's sites, 3 runs (128 to 146 atoms): 87 to 193 s each on 16 vCPUs (AMD EPYC, Intel Xeon).", "r²SCAN relaxation, 15 runs (128 to 146 atoms): 177 to 1,684 s each on 8 vCPUs (AMD EPYC, AMD EPYC 9755, Intel Xeon).", "r²SCAN single point, with a search for lower electronic states, in the DFT code, 9 runs (128 to 146 atoms): 340 to 1,544 s each on 16 vCPUs (AMD EPYC, Intel Xeon, Intel Xeon 6975P-C).", "PBEsol stresses of the perfect crystal, for its lattice, in the DFT code (1 atoms): 5 s on 16 vCPUs (AMD EPYC).", "PBEsol single point, with a search for lower electronic states, in the DFT code, 3 runs (128 to 146 atoms): 144 to 423 s each on 16 vCPUs (AMD EPYC).", "RPBE stresses of the perfect crystal, for its lattice, in the DFT code (1 atoms): 4 s on 16 vCPUs (AMD EPYC).", "RPBE single point, with a search for lower electronic states, in the DFT code, 3 runs (128 to 146 atoms): 100 to 408 s each on 16 vCPUs (AMD EPYC, Intel Xeon).", "r²SCAN single point, with a search for lower electronic states, in the DFT code (146 atoms): 43 s on one H200.", "PBEsol single point, with a search for lower electronic states, in the DFT code, 2 runs (146 atoms): 21 to 32 s each on one H200.", "RPBE single point, with a search for lower electronic states, in the DFT code, 2 runs (146 atoms): 25 to 26 s each on one H200.", "r²SCAN relaxation (146 atoms): 13 s on one H200.", "r²SCAN relaxation, 5 runs (146 to 147 atoms): 482 to 1,552 s each on 16 vCPUs (Intel Xeon).", "r²SCAN single point, with a search for lower electronic states, in the DFT code, 3 runs (146 atoms): 79 to 88 s each on one H100.", "PBEsol single point, with a search for lower electronic states, in the DFT code, 2 runs (146 atoms): 33 to 38 s each on one H100.", "RPBE single point, with a search for lower electronic states, in the DFT code, 2 runs (146 atoms): 33 s each on one H100."]}